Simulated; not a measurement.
{"property": "nucleation of a metal on a surface: a small cluster, flat against heaped", "metal": "Rh", "atoms": 5, "substrate": "TiN(111), with a full layer of O in the places of the next N, and H on one O in three", "series": ["Rh clusters on TiN(111), with a full layer of O in the places of the next N, and H on one O in three, by the number of atoms", "Clusters of 5 atoms on TiN(111), with a full layer of O in the places of the next N, and H on one O in three, by the metal", "Clusters of 5 Rh atoms, by the substrate"], "slab": "The slab was cut from the bulk crystal, with 7 atomic layers, of which 4 are Ti. The lowest 3 are held at the bulk's places. A held layer of O covers its back. Its cell has 112 atoms. The full, ordered layer is an idealised ending.", "method": "Plane-wave PAW DFT, with a dipole correction, a 3×3 k-mesh and 0.15 eV of Gaussian smearing, from which the energies are extrapolated to none. r²SCAN+rVV10 (cutoff 570 eV) chose the structures. RPBE (510 eV) and PBEsol (510 eV) relaxed those again wherever they give a value, with no wider search. All are on r²SCAN+rVV10's lattice. In the DFT code each final energy had a search for lower electronic states with collinear spins, which doesn't try every magnetic order. There is no spin–orbit, zero-point or thermal term, and no vibrations were calculated. The free atom is in each method's lowest state, which needn't be the real atom's.", "search": "The learned potentials PET-MAD-S v1.6.0 and PET-OMat-S v1.0.0 (with D3) and a third one relaxed 486 random, grown and altered starts, and any that split or came within 4.3 Å of its periodic image was dropped. r²SCAN+rVV10 at 450 eV on a 2×2 k-mesh shifted off Γ began to relax 19 of their low structures, and went on with 8, of which 4 had the full settings. A potential also chose some of the relaxations' steps, but every structure here ends on DFT's own forces (at most 0.06 eV/Å, or 0.08 in the other relaxed methods).", "definitions": "A cluster is heaped if an atom sits on top of others, or stands over 1.2 Å above one and clearly further from the slab, so an upright one counts. Any other is called flat, and can be tilted, puckered or even three-dimensional. Either may be a saddle. One under which a bond of the slab has parted counts apart, as reacted. Reactions, alloying and defects weren't searched for. But for their difference, the energies are of the lower of flat and heaped, and a positive binding is a gain.", "known_errors": "This method missed our own marks against measurements. In r²SCAN+rVV10, dimers' binding on metals had a median error of 47% (0.09 eV; always guessing the measured median gives 34%), too strong in 6 of 14, with the right sign in 10 of 11 changes over 0.1 eV. Lone atoms' binding, nearly all on metals, had a median error of 26% (0.53 eV; always guessing the measured median gives 15%), too strong in 21 of 26, with the right sign in 48 of 62 changes over 0.1 eV. Whether the flat cluster of six is the lower gave the observed wetting in 50 of 59 pairs, and wrongly said 'wets' in 9 and 'does not wet' in 0, while guessing that metals alone are wetted gets 50. No nitride, silica or passivated face was among these. A search of twice the effort from another seed, on 25 random pairs of this sort, ended over 0.1 eV lower for 8 of 129 structures and as much higher for 1 (by at most 1.2 eV, or 11% of that one's binding against free atoms). It found 6 forms that the first hadn't, and missed 3. With a denser mesh (and a metal one layer thicker) or a wider sheet, the binding per atom of 12 clusters of four against free atoms moved by at most 0.09 eV (2%). Heaped less flat moved by at most 0.11 eV (10% of its mean size), but for one case whose new search missed the lowest heap, by 2.0 eV.", "doubts": ["Some of these results are doubtful; see the notes after them."], "note": "Its flat form's atoms differ in height by 1.1 Å, so that form isn't a level layer.", "energies_eV": {"heaped less flat, for the whole cluster (positive if flat is lower)": {"r²SCAN+rVV10": -1.07}, "binding per atom, against lone adatoms": {"r²SCAN+rVV10": 1.41, "RPBE": 1.75, "PBEsol": 1.45}, "binding of the last atom, against a lone adatom": {"r²SCAN+rVV10": 2.07, "RPBE": 3.29, "PBEsol": 2.39}, "energy per atom over the bulk metal": {"r²SCAN+rVV10": 2.62, "RPBE": 2.14, "PBEsol": 2.72}, "binding per atom, against free atoms": {"r²SCAN+rVV10": 3.17, "RPBE": 2.85, "PBEsol": 3.96}, "binding against two clusters, of 3 and 2 atoms": {"r²SCAN+rVV10": 3.47, "RPBE": 4.03, "PBEsol": 4.02}}, "agreement_on_the_sign": {"binding per atom, against lone adatoms": "all 3 methods agree"}, "changes_of_form": ["In RPBE the flat cluster became heaped.", "In PBEsol the flat cluster reacted with the surface.", "The methods' values for the flat cluster are of unlike magnetic states, whose atoms' moments sum to 7.2 μB in r²SCAN+rVV10, 5.0 μB in RPBE and 1.7 μB in PBEsol."], "reacted_over_the_lowest_intact_in_r²SCAN+rVV10_eV": -1.63, "structures_in_r²SCAN+rVV10": {"surface_cell_ang": [[10.35, 0.0], [-5.17, 8.96]], "flat": {"shape": "three-dimensional", "raised_atoms": 0, "distances_between_neighbours_ang": [2.44, 2.45, 2.46, 2.54, 2.54, 2.55, 2.56], "each_atom's_nearest_in_the_slab_ang": ["H 2.19", "O 2.20, H 2.29", "H 2.47", "O 2.02", "O 2.11, H 2.28"], "heights_over_the_clean_slab's_highest_atom_but_H_ang": [2.98, 1.93, 2.58, 1.87, 1.85], "largest_move_of_a_slab_atom_but_H_ang": 0.16, "bader_charge_e": 0.49, "atoms'_Hirshfeld_moments_muB": [1.6, 1.5, 1.6, 1.1, 1.4], "moment_of_the_cell_muB": 7.3, "work_function_eV": 4.26, "binding_within_the_cluster_lifted_off_and_frozen_eV": 11.51, "binding_of_that_frozen_cluster_to_the_slab_eV": 3.27, "distance_to_its_periodic_image_ang": 5.6, "atoms_from_its_middle_ang": ["Rh 0.46 1.59 0.74", "Rh 1.68 -0.39 -0.31", "Rh -0.78 -0.47 0.34", "Rh 0.34 -2.54 -0.38", "Rh -1.70 1.81 -0.39"], "nearest_slab_atoms_ang": ["O 0.11 -2.11 -2.34", "O -2.45 2.44 -2.26", "H 0.21 1.02 -1.36", "O 2.73 -0.56 -2.24", "H 2.65 -3.47 -1.27", "O 0.19 0.97 -2.39", "H -2.40 -3.49 -1.28", "Ti -1.65 0.92 -3.34", "Ti 1.04 -0.62 -3.38", "O -2.45 -0.60 -2.35", "O 0.13 -5.04 -2.33", "O 2.73 -3.55 -2.24", "Ti 0.95 -3.58 -3.41"]}, "heaped": {"shape": "three-dimensional", "raised_atoms": 2, "distances_between_neighbours_ang": [2.35, 2.38, 2.39, 2.41, 2.42, 2.46, 2.48, 3.08], "each_atom's_nearest_in_the_slab_ang": ["O 2.04", "O 2.14, H 2.42", "O 2.09", "H 2.18", "H 3.90"], "heights_over_the_clean_slab's_highest_atom_but_H_ang": [1.64, 1.97, 1.97, 3.08, 4.08], "largest_move_of_a_slab_atom_but_H_ang": 0.17, "bader_charge_e": 0.42, "atoms'_Hirshfeld_moments_muB": [0.3, -0.2, 0.1, 0.4, 0.4], "moment_of_the_cell_muB": 1.0, "work_function_eV": 3.9, "binding_within_the_cluster_lifted_off_and_frozen_eV": 12.34, "binding_of_that_frozen_cluster_to_the_slab_eV": 3.51, "distance_to_its_periodic_image_ang": 7.0, "atoms_from_its_middle_ang": ["Rh -1.08 -1.43 -0.91", "Rh 0.55 1.52 -0.58", "Rh 1.20 -0.80 -0.58", "Rh -1.39 0.44 0.53", "Rh 0.73 0.28 1.54"], "nearest_slab_atoms_ang": ["O -1.66 -2.47 -2.57", "O 1.10 -0.89 -2.67", "O 0.97 2.13 -2.58", "H -1.51 0.78 -1.62", "Ti -0.73 -0.92 -3.51", "O -1.66 0.74 -2.62", "H 3.54 0.66 -1.58", "H 0.95 -3.85 -1.58"]}, "reacted": {"shape": "three-dimensional", "distances_between_neighbours_ang": [2.4, 2.46, 2.49, 2.49, 2.49, 2.51, 2.57, 2.69], "each_atom's_nearest_in_the_slab_ang": ["O 2.13", "H 1.56, O 2.16, O 2.43", "H 2.49", "O 2.16", "O 2.10, O 2.11"], "heights_over_the_clean_slab's_highest_atom_but_H_ang": [1.67, 1.61, 3.32, 1.64, 1.06], "slab_bonds_parted": {"H–O": 1}, "largest_move_of_a_slab_atom_but_H_ang": 0.38, "bader_charge_e": 0.75, "atoms'_Hirshfeld_moments_muB": [0.0, 0.2, 0.4, 0.5, 0.0], "moment_of_the_cell_muB": 1.1, "work_function_eV": 3.99, "distance_to_its_periodic_image_ang": 7.1, "atoms_from_its_middle_ang": ["Rh 0.08 1.79 -0.19", "Rh -1.69 0.18 -0.25", "Rh 0.13 -0.03 1.46", "Rh -0.10 -1.84 -0.22", "Rh 1.58 -0.10 -0.80"], "nearest_slab_atoms_ang": ["H -2.31 0.39 1.17", "O 2.35 -1.72 -1.90", "O 2.38 1.52 -1.89", "O -0.42 2.96 -1.91", "O -0.43 -3.16 -1.90", "O -0.66 -0.05 -2.13", "O -2.98 1.35 -1.95", "Ti 0.50 -1.56 -2.66", "Ti 0.54 1.37 -2.70", "Ti 3.01 -0.10 -2.96", "O -3.01 -1.59 -2.00", "Ti -2.25 -0.13 -3.11", "H 4.85 -0.11 -0.91", "N 1.32 -0.10 -4.10"]}}, "lone_adatom": {"binding_against_the_free_atom_eV": {"r²SCAN+rVV10": 1.76, "RPBE": 1.11, "PBEsol": 2.51}, "in_r²SCAN+rVV10": {"each_atom's_nearest_in_the_slab_ang": ["O 2.09, O 2.09, H 2.33"], "heights_over_the_clean_slab's_highest_atom_but_H_ang": [1.3], "largest_move_of_a_slab_atom_but_H_ang": 0.13, "bader_charge_e": 0.24, "atoms'_Hirshfeld_moments_muB": [0.9], "moment_of_the_cell_muB": 0.9, "work_function_eV": 3.45}}, "free_atom's_unpaired_electrons": {"r²SCAN+rVV10": 3.0, "RPBE": 3.0, "PBEsol": 3.0}, "bulk_metal_cohesive_energy_eV": {"r²SCAN+rVV10": 5.79, "RPBE": 4.99, "PBEsol": 6.67}, "clean_slab_in_r²SCAN+rVV10": {"work_function_eV": 3.55}, "other_runs": "Those of the lone adatom, the clean slab and the other references are in this pair's record of two atoms, and each smaller cluster's in its own.", "notes_on_the_results": {"doubts": ["With 5 Rh a learned potential gave a lower structure that came too near its periodic image, such as an endless chain, so a larger cell may hold a lower and longer shape.", "With 1, 2, 3, 4 and 5 Rh a reacted structure lies lower in r²SCAN+rVV10, so the intact ones that the energies use are only metastable.", "The program questioned the state or energy of the flat cluster in RPBE (unconfirmed_state)."]}, "run_times": ["relaxations with a learned potential, and not DFT, 4 runs (117 atoms): 2 to 20 s each on one shared H100.", "search for a cluster's structures on the learned potential PET-MAD-S v1.6.0 (117 atoms): 1,524 s on 8 vCPUs (AMD EPYC).", "search for a cluster's structures on the learned potential PET-OMat-S v1.0.0 (117 atoms): 503 s on 8 vCPUs (AMD EPYC).", "r²SCAN+rVV10 points of a first look at a cluster (first steps chosen on PET-OMat-S v1.0.0, corrected to them), in the DFT code, 11 runs (117 atoms): 150 to 407 s each on 16 vCPUs (AMD EPYC, AMD EPYC 9755, Intel Xeon, Intel Xeon 6975P-C).", "r²SCAN+rVV10 points of a first look at a cluster, in the DFT code, 4 runs (117 atoms): 229 to 922 s each on 16 vCPUs (AMD EPYC 9755, Intel Xeon).", "r²SCAN+rVV10 points of a first look at a cluster (first steps chosen on PET-MAD-S v1.6.0, corrected to them), in the DFT code, 4 runs (117 atoms): 153 to 622 s each on 16 vCPUs (AMD EPYC, AMD EPYC 9755, Intel Xeon).", "r²SCAN+rVV10 points that relax a cluster (first steps chosen on PET-OMat-S v1.0.0, corrected to them), in the DFT code, 5 runs (117 atoms): 275 to 1,563 s each on 16 vCPUs (AMD EPYC, Intel Xeon, Intel Xeon 6975P-C).", "r²SCAN+rVV10 points that relax a cluster, with the search for lower states (first steps chosen on PET-OMat-S v1.0.0, corrected to them), in the DFT code (117 atoms): 2,165 s on 32 vCPUs (Intel Xeon).", "r²SCAN+rVV10 points that relax a cluster, with the search for lower states (first steps chosen on PET-MAD-S v1.6.0, corrected to them), in the DFT code, 2 runs (117 atoms): 2,178 to 2,308 s each on 32 vCPUs (AMD EPYC 9755).", "r²SCAN+rVV10 points that relax a cluster, with the search for lower states, in the DFT code (117 atoms): 3,067 s on 32 vCPUs (AMD EPYC 9755).", "RPBE points that relax a cluster, with the search for lower states (first steps chosen on PET-OMat-S v1.0.0, corrected to them), in the DFT code (117 atoms): 2,177 s on 32 vCPUs (Intel Xeon).", "RPBE points that relax a cluster, with the search for lower states, in the DFT code (117 atoms): 740 s on 32 vCPUs (AMD EPYC).", "PBEsol points that relax a cluster, with the search for lower states (first steps chosen on PET-OMat-S v1.0.0, corrected to them), in the DFT code (117 atoms): 2,383 s on 32 vCPUs (AMD EPYC 9755).", "r²SCAN+rVV10 single points of a cluster lifted off its slab, with the search for lower states, in the DFT code, 2 runs (5 atoms): 1,273 to 1,309 s each on 8 vCPUs (Intel Xeon).", "RPBE points that relax a cluster, with the search for lower states (first steps chosen on PET-MAD-S v1.6.0, corrected to them), in the DFT code (117 atoms): 936 s on 32 vCPUs (Intel Xeon).", "PBEsol points that relax a cluster, with the search for lower states (first steps chosen on PET-MAD-S v1.6.0, corrected to them), in the DFT code (117 atoms): 320 s on 32 vCPUs (AMD EPYC)."]}